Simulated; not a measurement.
{"material": "Fm-3m Co(111) on C2/m In₂Ge₂O₇(010)", "family": "metals on semiconductors and insulators", "design": {"substrate": "In2Ge2O7", "film": "Co Fm-3m", "fit": 1}, "method": "One abrupt interface between two stoichiometric slabs in vacuum, at 0 K, with the film strained to the substrate. Indices are on the axes of each space group's standard setting. Each crystal was relaxed beforehand in r²SCAN+rVV10 in VASP. The learned potential PET-MAD ranked its faces and endings, and with D3 chose the arrangement, and but for magnetic metals and some other magnets set the film's thinning and inner displacements and each slab's far face, which DFT holds as they are. r²SCAN+rVV10 in our DFT code (PAW, 480 eV, dipole correction) relaxed up to 6 Å on each side of the interface, and the same atoms of each slab alone, for up to three pairs of endings. The values are those of the pair with the highest work of separation less the cost of its two cuts, which is the potential's less what the bare slabs gain in DFT. Band edges are those of the unstrained bulk crystals in HSE06, plus any spin–orbit shift from r²SCAN in VASP, lined up by the atoms' potentials in each slab's middle, and followed to the interface along any field there.", "check_against_measurements": {"summary": "The barriers were compared with published measurements on 249 pairs, whatever face was measured and with a pair's two barriers related by its measured gap, and were 0.45 eV off for electrons and 0.53 for holes (root mean square), with the largest misses on wide gaps. Their differences between two substrates under one metal beat predicting none, though for electrons only narrowly without the gaps of over 5 eV, but those between two metals on one substrate didn't: they were 0.44 eV off against 0.38, though 70% of those measured at 0.2 eV or more had the right sign. The works were compared with those of 62 pairs, mostly from liquid drops on ceramics or glass and then raised by 28% (the median by which the solid metals' calculated surface energies exceed their liquids' measured surface tensions), and were 0.76 J/m² too high on average, most of all on nitrides, SiC and diamond, and their differences were worse than predicting none (1.04 against 0.54 J/m²). The dipole is unchecked. Where two metals' barriers were calculated to differ by 0.65 eV or more, the measured difference was typically a third of that, so a ranking of metals is the calculation's, and may not hold in real contacts. The 25 electron barriers that were calculated at 0.6 eV or less, with 1.5 eV or more for holes, were 0.5 eV too low on average. About a fifth of the library was added after this comparison: most of its magnets, ordered alloys and semimetals, every crystal of over 24 atoms, and those with Pr, Nd or a noble gas. Eleven electron barriers with those metals, seven of them Cr's, were then 0.77 eV off, or 0.43 without Cr on BN, which was 2.2 eV too low. Three more were stopped unfinished.", "properties": {"electron barrier": {"bar": "missed, with an error in a change of substrate of 0.63 eV, against a bar of 0.40 and 1.31 for predicting no change", "least_change_taken_as_resolved": "0.65 eV"}, "hole barrier": {"bar": "missed, with an error in a change of substrate of 0.80 eV, against a bar of 0.40 and 1.71 for predicting no change", "least_change_taken_as_resolved": "0.8 eV"}}, "failed": {"a barrier's change between two metals on one substrate": "an error of 0.44 eV, against a bar of 0.40 and 0.38 for predicting no change", "work of separation": "an error in a change of 1.04 J/m², against a bar of 0.45 and 0.54 for predicting no change"}}, "known_limit": "Against measurements of liquid metals on crystals with a gap, this method's works of separation did worse than predicting no change. They are those of ideal, clean faces, and can be many times the measured ones, above all on diamond, SiC and nitrides.", "warnings": ["Nothing tests how far the two crystals would react in time, or whether this interface could be grown. Other faces, endings or oxygen contents can give very different values."], "substrate": {"formula": "In2Ge2O7", "space_group": "C2/m", "lattice_lengths_A": [6.693, 8.808, 4.938], "face": "(010)", "cells_in_the_ending": 1, "outer_planes_before_relaxing": "InO₂, Ge₂O₃ at 1.7 Å", "on_the_relaxed_bare_face": "each element's outermost atom lies at a depth of 0.0 Å for O, 0.2 Å for In and 1.5 Å for Ge", "hse06_gap_eV": 3.88, "r2scan_rvv10_gap_without_spin_orbit_coupling_eV": 2.72, "spin_orbit_coupling_included": true, "bare_ionisation_energy_eV": 8.25, "bare_electron_affinity_eV": 4.38}, "film": {"formula": "Co", "space_group": "Fm-3m", "lattice_lengths_A": [3.502, 3.502, 3.502], "face": "(111)", "cells_in_the_ending": 1, "outer_planes_before_relaxing": "Co, Co at 2.0 Å", "note": "The lattice lengths are the unstrained crystal's, and the bare levels the strained film's.", "bare_work_function_eV": 5.15}, "fit": "6 cells of Co(111) on 1 of In₂Ge₂O₇(010), with [01-1] along [001], in 32.3 Å² and 91 atoms; the film is strained by +2.5% and −1.1% in the plane and −0.7% along its normal", "values": {"electron_barrier_eV": 0.45, "hole_barrier_eV": 3.43, "work_of_separation_J_per_m2": 1.81, "shortest_distance_across_A": 2.11, "interface_dipole_eV": 0.32}, "standard_errors": {}, "definitions": {"electron_barrier_eV": "The substrate's conduction edge less the Fermi level.", "hole_barrier_eV": "The Fermi level less the substrate's valence edge.", "work_of_separation_J_per_m2": "The energy to part the interface into two relaxed slabs, with the film still strained.", "shortest_distance_across_A": "The shortest distance between an atom of the substrate and one of the film.", "interface_dipole_eV": "How far joining raises the film's levels against the substrate's, from where a common vacuum level puts them."}, "search": ["the learned potential PET-MAD, with D3's dispersion, relaxed 32 placings, and has a work of separation of 1.77 J/m² for this one", "In₂Ge₂O₇ ends, before relaxing and in one cell of its face, in InO₂, Ge₂O₃ at 1.7 Å", "the potential has no spin, and was given Ni in place of Co", "in the search, ferromagnetic Co kept its bulk's structure throughout"], "other_endings": [], "bonding": "shortest distance across 2.11 Å (Co–O, the film's atom first); contacts within 1.17 times their covalent radii and 0.7 Å of both atoms' shortest: Co–O 9.3 per nm² at 2.11–2.19 Å, Co–In 6.2 per nm² at 2.51–2.55 Å", "structure": {"cell_A": [[4.938, 0.0, 0.0], [-1.428, 6.539, 0.0], [0.0, 0.0, 46.08]], "symbols": "In O O Ge Ge O O O O O In In O O Ge Ge O O O O O In In O O Ge Ge O O O O O In In O O Ge Ge O O O O O In In O O Ge Ge O O O O O In Co Co Co Co Co Co Co Co Co Co Co Co Co Co Co Co Co Co Co Co Co Co Co Co Co Co Co Co Co Co Co Co Co Co Co Co", "substrate_atoms": 55, "positions_from_the_learned_potential_A": [[4.22, 3.27, 6.85], [0.71, 1.85, 6.63], [2.79, 4.69, 6.63], [1.89, 5.06, 8.1], [1.62, 1.48, 8.1], [2.47, 0.0, 7.71], [0.51, 4.0, 8.4], [3.0, 2.54, 8.39], [2.84, 5.07, 9.58], [0.67, 1.47, 9.58], [4.22, 3.27, 10.0], [4.94, 0.0, 10.94], [-0.04, 4.84, 11.22], [3.55, 1.7, 11.22], [2.55, 1.73, 12.66], [0.96, 4.81, 12.66], [1.76, 3.27, 12.66], [1.22, 0.59, 12.66], [2.29, 5.95, 12.66], [3.52, 1.7, 14.12], [-0.01, 4.84, 14.12], [4.94, 0.0, 14.36], [-0.71, 3.27, 15.36], [0.71, 1.57, 15.6], [2.8, 4.97, 15.6], [1.83, 5.0, 17.06], [1.68, 1.54, 17.06], [2.47, 0.0, 17.06], [0.5, 3.86, 17.06], [3.01, 2.68, 17.06], [2.8, 4.97, 18.53], [0.71, 1.57, 18.53], [-0.71, 3.27, 18.77], [-0.0, 0.0, 19.76], [-0.01, 4.84, 20.0], [3.52, 1.7, 20.0], [2.55, 1.73, 21.47], [0.96, 4.81, 21.47], [1.76, 3.27, 21.47], [1.22, 0.59, 21.47], [2.29, 5.95, 21.47], [3.52, 1.69, 22.93], [-0.01, 4.86, 22.93], [3.5, 6.53, 23.17], [4.22, 3.27, 24.1], [0.64, 1.47, 24.55], [2.84, 5.0, 24.49], [1.87, 4.98, 25.96], [1.7, 1.44, 25.94], [2.73, 0.07, 26.14], [0.43, 4.0, 25.77], [2.93, 2.69, 25.74], [2.68, 4.78, 27.52], [0.85, 1.64, 27.47], [4.22, 3.18, 27.31], [-0.14, 5.67, 39.45], [1.25, 0.58, 37.44], [1.07, 6.4, 35.44], [-0.14, 5.67, 33.43], [1.25, 0.58, 31.42], [1.07, 6.4, 29.42], [-0.01, 1.31, 39.45], [-0.05, 2.76, 37.44], [1.2, 2.04, 35.44], [-0.01, 1.31, 33.43], [-0.05, 2.76, 31.42], [1.2, 2.04, 29.42], [3.63, 3.49, 39.45], [3.59, 4.94, 37.44], [-0.1, 4.22, 35.44], [3.63, 3.49, 33.43], [3.59, 4.94, 31.42], [-0.1, 4.22, 29.42], [2.33, 5.67, 39.45], [3.72, 0.58, 37.44], [-1.4, 6.4, 35.44], [2.33, 5.67, 33.43], [3.72, 0.58, 31.42], [-1.4, 6.4, 29.42], [2.46, 1.31, 39.45], [2.42, 2.76, 37.44], [3.67, 2.04, 35.44], [2.46, 1.31, 33.43], [2.42, 2.76, 31.42], [3.67, 2.04, 29.42], [1.16, 3.49, 39.45], [1.12, 4.94, 37.44], [2.37, 4.22, 35.44], [1.16, 3.49, 33.43], [1.12, 4.94, 31.42], [2.37, 4.22, 29.42]], "relaxed_positions_A": [[4.22, 3.27, 6.85], [0.71, 1.85, 6.63], [2.79, 4.69, 6.63], [1.89, 5.06, 8.1], [1.62, 1.48, 8.1], [2.47, 0.0, 7.71], [0.51, 4.0, 8.4], [3.0, 2.54, 8.39], [2.84, 5.07, 9.58], [0.67, 1.47, 9.58], [4.22, 3.27, 10.0], [4.94, 0.0, 10.94], [-0.04, 4.84, 11.22], [3.55, 1.7, 11.22], [2.55, 1.73, 12.66], [0.96, 4.81, 12.66], [1.76, 3.27, 12.66], [1.22, 0.59, 12.66], [2.29, 5.95, 12.66], [3.52, 1.7, 14.12], [-0.01, 4.84, 14.12], [4.94, 0.0, 14.36], [-0.71, 3.27, 15.36], [0.71, 1.57, 15.6], [2.8, 4.97, 15.6], [1.83, 5.0, 17.06], [1.68, 1.54, 17.06], [2.47, 0.0, 17.06], [0.5, 3.86, 17.06], [3.01, 2.68, 17.06], [2.8, 4.97, 18.53], [0.71, 1.57, 18.53], [-0.71, 3.27, 18.77], [0.0, 0.0, 19.76], [-0.01, 4.84, 20.0], [3.52, 1.7, 20.0], [2.55, 1.73, 21.47], [0.96, 4.81, 21.47], [1.76, 3.27, 21.47], [1.22, 0.59, 21.47], [2.29, 5.95, 21.47], [3.53, 1.7, 22.92], [-0.0, 4.85, 22.92], [3.5, 6.53, 23.18], [4.23, 3.26, 24.13], [0.64, 1.55, 24.48], [2.87, 4.92, 24.43], [1.87, 5.02, 25.88], [1.7, 1.43, 25.88], [2.69, 0.07, 25.54], [0.46, 3.97, 25.84], [2.92, 2.71, 25.85], [2.75, 5.06, 27.42], [0.77, 1.36, 27.38], [4.22, 3.23, 27.4], [-0.13, 5.84, 39.44], [1.26, 0.75, 37.44], [1.08, 6.56, 35.43], [-0.17, 5.83, 33.41], [1.17, 0.74, 31.32], [0.94, 6.48, 29.48], [-0.0, 1.48, 39.44], [-0.04, 2.93, 37.44], [1.21, 2.2, 35.43], [-0.04, 1.44, 33.43], [-0.09, 2.86, 31.46], [1.11, 2.15, 29.32], [3.64, 3.66, 39.44], [3.6, 5.11, 37.44], [-0.09, 4.38, 35.43], [3.6, 3.65, 33.4], [3.49, 5.12, 31.34], [-0.15, 4.3, 29.6], [2.34, 5.84, 39.44], [3.72, 0.75, 37.44], [-1.39, 6.56, 35.43], [2.31, 5.81, 33.43], [3.68, 0.66, 31.39], [-1.56, 6.53, 28.92], [2.47, 1.48, 39.44], [2.43, 2.93, 37.44], [3.68, 2.2, 35.43], [2.43, 1.46, 33.39], [2.34, 2.93, 31.41], [3.53, 2.1, 29.58], [1.17, 3.66, 39.44], [1.13, 5.11, 37.44], [2.38, 4.38, 35.43], [1.13, 3.64, 33.44], [1.07, 5.07, 31.44], [2.25, 4.35, 29.34]], "largest_force_eV_per_A": 0.041}, "run_times": ["structure search with the learned potential PET-MAD and D3 (91 atoms): 151 s on 16 vCPUs (Intel Xeon).", "r²SCAN+rVV10 potentials and edges of a bulk crystal in our DFT code (11 atoms): 6 s on 16 vCPUs (AMD EPYC).", "HSE06 band edges of a bulk crystal in our DFT code (11 atoms): 14 s on 16 vCPUs (Intel Xeon).", "r²SCAN+rVV10 relaxation of a slab in our DFT code, 4 runs (36 to 91 atoms): 83 to 3,645 s each on 16 vCPUs (AMD EPYC, Intel Xeon).", "r²SCAN+rVV10 single point of a slab in our DFT code (91 atoms): 376 s on 60 vCPUs (AMD EPYC).", "r²SCAN+rVV10 single point of a slab in our DFT code, 2 runs (36 to 55 atoms): 94 to 102 s each on 16 vCPUs (Intel Xeon)."]}